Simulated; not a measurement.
{"formula": "Fr2NaAlF6", "space_group": "R-3m", "property": "orbital make-up of the electronic states", "method": {"name": "r²SCAN, with Löwdin's projections of the states", "program": "our DFT code", "known_error": "In our tests on 61 crystals, our DFT code and VASP agreed within 0.05 eV on a centre and 1 point on a share nine times in ten, but another choice of orbitals often changes a share by 10 to 60% of itself, and typically moves a centre by 0.1 eV, or by 0.3 for an early metal's d and 0.7 for a metal's p."}, "notes": ["Our DFT code projects the states on free atoms' orbitals, made orthogonal by Löwdin's method, and our own script averages over energy, so counts and shares are approximate.", "A shell's centre is the mean energy of the middle 80% of its filled states, over all its element's atoms, and its marks are the means around their 10% and 90% points. Its count includes its share of the bonds, so a formally empty shell has one too.", "What a shell has below the lowest energy that is counted, as in the 2s bands of N, O and F, is left out, so its count can be short.", "Energies are from the valence-band top, and states are counted down to −12 eV. A shell may have gaps between its marks, so its centre is a mean and needn't be a level. Weight in a distant band can pull a mark far out, and the centre too.", "The shares of the highest filled and the lowest empty state are means over any states that are degenerate with them. Those within 0.3 eV can differ, since a flatter band nearby can outweigh that state.", "The values leave out spin–orbit coupling.", "The remaining notes are on the crystal's structure and ground state.", "Nearly all the compounds of Fr from which the hull is built are copies of like elements' compounds, so a missing competing phase is likelier than usual.", "The gap of a halide in r²SCAN is typically 25 to 35% too narrow, by our tests.", "With spin–orbit coupling a gap in r²SCAN is usually too narrow, so it needn't be nearer the real one than the gap without."], "caution": "Some of these results are doubtful; see the notes after them.", "values": {"filled_shells": {"Al 3p": {"electrons_per_atom": 0.5, "centre_eV": -2.8, "lower_mark_eV": -3.8, "upper_mark_eV": -2.0}, "F 2p": {"electrons_per_atom": 5.8, "centre_eV": -1.24, "lower_mark_eV": -3.3, "upper_mark_eV": -0.2}}, "shares_within_0.3_eV_of_the_valence_band_top_percent": {"F 2p": 94, "the rest": 6}, "shares_within_0.3_eV_of_the_conduction_band_bottom_percent": {"F 2p": 1, "the rest": 99}, "shares_of_the_highest_filled_state_percent": {"F 2p": 90, "the rest": 10}, "shares_of_the_lowest_empty_state_percent": {"the rest": 100}}, "structure": {"cell": {"a": 6.284, "c": 30.042}, "sites": [["Fr", "6c", 0, 0, 0.1282], ["Fr", "6c", 0, 0, 0.2808], ["Na", "6c", 0, 0, 0.4021], ["Al", "3a", 0, 0, 0], ["Al", "3b", 0, 0, 0.5], ["F", "18h", 0.1338, 0.8662, 0.4637], ["F", "18h", 0.1392, 0.8608, 0.0346]], "relaxed_in": "r²SCAN", "starting_structure": "a guess, made by putting other elements into another crystal's structure, with its cell estimated from like compounds, by learned potentials and a fit to DFT's volumes"}, "ground_state": {"method": "r²SCAN", "program": "our DFT code", "energy_above_hull_meV_per_atom": 0, "magnetic_order": "none"}, "notes_on_the_results": {"notes": ["The rest of the states lies in shells that aren't named, such as most elements' outer s, or in no orbital, as between the atoms. At the conduction-band bottom it is so large that the named shells are a poor description. Most metals' empty p shells aren't projected on, so their neighbours' counts and shares take in part of that weight."]}, "run_times": {"this_property": ["Our DFT code, r²SCAN single point with density of states (20 atoms, 5×5×5 k-mesh, 11×11×11 k-mesh for the density of states): 80 s on 16 vCPUs (Intel Xeon)."]}}